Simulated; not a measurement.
{"series": "Guests in Ti₃SiC₂, on the C site", "what_changes": "the guest", "about": "These values are gathered from the members' own records, and the series may have further members that aren't given here. A pair of members is compared in the methods that have both. The methods disagree on it if two put it in opposite orders, each by more than any stated margin, and it's otherwise too close to tell if one is within that margin. Signs are counted likewise. A percentage is null where the mean size is within the margin. Agreement between methods doesn't show that they're right.", "quantities": [{"quantity": "the solution energy from the guest's element, with the replaced atom going to its own pure element, in eV", "methods_and_checks": ["Calculated in the DFT code at 0 K, at r²SCAN's structures, which began from a learned potential's search. The other methods are single points. These solution energies haven't been checked against measurements."], "members": [{"member": "Be", "r²SCAN": 3.85, "PBEsol": 3.66, "RPBE": 3.45, "optB86b-vdW": 3.64}, {"member": "Al", "r²SCAN": 5.88, "PBEsol": 5.57, "RPBE": 5.38, "optB86b-vdW": 5.5}, {"member": "Mn", "r²SCAN": 5.76, "PBEsol": 5.1, "RPBE": 5.03, "optB86b-vdW": 5.18}, {"member": "Fe", "r²SCAN": 5.47, "PBEsol": 4.74, "RPBE": 4.66, "optB86b-vdW": 4.76}, {"member": "Co", "r²SCAN": 4.71, "PBEsol": 4.32, "RPBE": 4.18, "optB86b-vdW": 4.35}, {"member": "Cu", "r²SCAN": 5.0, "PBEsol": 4.79, "RPBE": 4.63, "optB86b-vdW": 4.73}, {"member": "Zn", "r²SCAN": 5.09, "PBEsol": 4.87, "RPBE": 4.8, "optB86b-vdW": 4.83}, {"member": "Ga", "r²SCAN": 4.64, "PBEsol": 4.42, "RPBE": 4.44, "optB86b-vdW": 4.43}, {"member": "Ge", "r²SCAN": 4.0, "PBEsol": 3.75, "RPBE": 3.83, "optB86b-vdW": 3.79}, {"member": "Ru", "r²SCAN": 5.66, "PBEsol": 5.74, "RPBE": 5.31, "optB86b-vdW": 5.65}, {"member": "Rh", "r²SCAN": 4.88, "PBEsol": 4.91, "RPBE": 4.55, "optB86b-vdW": 4.87}, {"member": "Pd", "r²SCAN": 5.3, "PBEsol": 5.17, "RPBE": 4.92, "optB86b-vdW": 5.14}, {"member": "Ag", "r²SCAN": 6.62, "PBEsol": 6.34, "RPBE": 6.22, "optB86b-vdW": 6.44}, {"member": "Cd", "r²SCAN": 7.53, "PBEsol": 7.21, "RPBE": 7.15, "optB86b-vdW": 7.16}, {"member": "In", "r²SCAN": 7.69, "PBEsol": 7.41, "RPBE": 7.41, "optB86b-vdW": 7.4}, {"member": "Sn", "r²SCAN": 7.4, "PBEsol": 7.13, "RPBE": 7.06, "optB86b-vdW": 7.11}, {"member": "Sb", "r²SCAN": 6.89, "PBEsol": 6.6, "RPBE": 6.57, "optB86b-vdW": 6.62}, {"member": "Os", "r²SCAN": 6.53, "PBEsol": 6.64, "RPBE": 6.14, "optB86b-vdW": 6.49}, {"member": "Ir", "r²SCAN": 5.28, "PBEsol": 5.39, "RPBE": 4.94, "optB86b-vdW": 5.28}, {"member": "Pt", "r²SCAN": 4.47, "PBEsol": 4.46, "RPBE": 4.19, "optB86b-vdW": 4.49}, {"member": "Au", "r²SCAN": 5.77, "PBEsol": 5.6, "RPBE": 5.42, "optB86b-vdW": 5.67}, {"member": "Bi", "r²SCAN": 8.59, "PBEsol": 8.28, "RPBE": 8.26, "optB86b-vdW": 8.27}], "agreement": {"margin": 0.05, "PBEsol against r²SCAN": {"on_each_member's_sign": {"agree": 22, "disagree": 0}, "on_each_pair's_order": {"agree": 211, "disagree": 13, "too_close_to_tell": 7}, "mean_difference": -0.223, "mean_absolute_difference_as_percent_of_the_mean_size": 4.4, "mean_absolute_difference_in_changes_between_members_as_percent_of_their_mean_size": 16.1}, "RPBE against r²SCAN": {"on_each_member's_sign": {"agree": 22, "disagree": 0}, "on_each_pair's_order": {"agree": 221, "disagree": 5, "too_close_to_tell": 5}, "mean_difference": -0.385, "mean_absolute_difference_as_percent_of_the_mean_size": 6.7, "mean_absolute_difference_in_changes_between_members_as_percent_of_their_mean_size": 10.3}, "optB86b-vdW against r²SCAN": {"on_each_member's_sign": {"agree": 22, "disagree": 0}, "on_each_pair's_order": {"agree": 211, "disagree": 12, "too_close_to_tell": 8}, "mean_difference": -0.237, "mean_absolute_difference_as_percent_of_the_mean_size": 4.1, "mean_absolute_difference_in_changes_between_members_as_percent_of_their_mean_size": 14.1}}}]}